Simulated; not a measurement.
{"formula": "La10In3As3", "space_group": "P-62m", "property": "orbital make-up of the electronic states", "method": {"name": "r²SCAN, with Löwdin's projections of the states", "program": "our DFT code", "known_error": "In our tests on 61 crystals, our DFT code and VASP agreed within 0.05 eV on a centre and 1 point on a share nine times in ten, but another choice of orbitals often changes a share by 10 to 60% of itself, and typically moves a centre by 0.1 eV, or by 0.3 for an early metal's d and 0.7 for a metal's p."}, "notes": ["Our DFT code projects the states on free atoms' orbitals, made orthogonal by Löwdin's method, and our own script averages over energy, so counts and shares are approximate.", "A shell's centre is the mean energy of the middle 80% of its filled states, over all its element's atoms, and its marks are the means around their 10% and 90% points. Its count includes its share of the bonds, so a formally empty shell has one too.", "Energies are from the Fermi level, and states are counted down to −12 eV, or −17 for La 5d, In 5s, In 5p, As 4s and As 4p. A shell may have gaps between its marks, so its centre is a mean and needn't be a level. Weight in a distant band can pull a mark far out, and the centre too.", "Densities of states are of both spins, and are converged to about 5%, except beside narrow peaks and in dips. Those at the Fermi level are averaged over about 0.1 eV, so beside a steep edge they take in its tail.", "The rest of the states lies in shells that aren't named, such as most elements' outer s, or in no orbital, as between the atoms. Most metals' empty p shells aren't projected on, so their neighbours' counts and shares take in part of that weight.", "The d shell of La is wide enough to take in part of the neighbours' states, so its weight in the filled states and at the Fermi level can be too high.", "The f shell of La is empty in the free atom, so its count is mixed in from other states, and its weight in the filled states and at the Fermi level depends much on the projection.", "These states are calculated without spin–orbit coupling, which would split In 5p."], "caution": "The crystal's structure or ground state is in some doubt; see the notes after the results.", "structure": {"cell": {"a": 9.268, "c": 6.846}, "sites": [["La", "3f", 0.2498, 0, 0], ["La", "3g", 0.7546, 0, 0.5], ["La", "4h", "1/3", "2/3", 0.2748], ["In", "3f", 0.6058, 0, 0], ["As", "3g", 0.3784, 0, 0.5]], "relaxed_in": "r²SCAN", "starting_structure": "a guess, made by putting other elements into a known structure and scaling its cell"}, "values": {"filled_shells": {"La 5d": {"electrons_per_atom": 2.1, "centre_eV": -1.45, "lower_mark_eV": null, "upper_mark_eV": -0.2}, "La 4f": {"electrons_per_atom": 0.1, "centre_eV": -1.14, "lower_mark_eV": -3.3, "upper_mark_eV": -0.1}, "In 5s": {"electrons_per_atom": 1.2, "centre_eV": -5.23, "lower_mark_eV": -5.6, "upper_mark_eV": -3.9}, "In 5p": {"electrons_per_atom": 2.2, "centre_eV": -0.99, "lower_mark_eV": -2.5, "upper_mark_eV": -0.2}, "As 4s": {"electrons_per_atom": 1.5, "centre_eV": -10.49, "lower_mark_eV": -10.7, "upper_mark_eV": -10.1}, "As 4p": {"electrons_per_atom": 3.7, "centre_eV": -2.64, "lower_mark_eV": -3.2, "upper_mark_eV": -1.5}}, "states_at_the_fermi_level_per_eV_per_atom": 0.75, "mean_states_per_eV_per_atom_in_ranges_from_the_fermi_level": {"−1.5 to 0 eV": 0.96, "−0.3 to 0 eV": 1.06, "0 to 0.3 eV": 0.72, "0 to 1.5 eV": 1.1}, "shares_at_the_fermi_level_percent": {"La 5d": 63, "In 5p": 20, "La 4f": 6, "As 4p": 2, "the rest": 8}, "states_at_the_fermi_level_per_eV_per_atom_of_its_element": {"La 5d": 0.76, "La 4f": 0.078, "In 5s": 0.015, "In 5p": 0.8, "As 4s": 0.014, "As 4p": 0.066}}, "ground_state": {"method": "r²SCAN", "program": "our DFT code", "energy_above_hull_meV_per_atom": 108, "magnetic_order": "ferromagnetic", "kind_of_order_is_decided_in_this_method": false}, "notes_on_the_results": {"notes": ["Part of La 5d lies far down, among the s bands, which pull its lower mark down to −5.0 eV, so that isn't given as a value.", "Within 1.5 eV of the Fermi level the density of states, per eV and atom and averaged over about 0.1 eV, is highest (1.69) at the upper end of that range. Within 1.5 eV of the Fermi level it is lowest (0.45) at the lower end of that range.", "The remaining notes are on the crystal's structure and ground state.", "The magnetic order is undecided, since a rougher run with opposed spins, which are slight within the atomic spheres, ended near or below parallel spins and wasn't followed up. DFT often gives a metal weak moments that the real one lacks, so this one's may not be real."]}, "run_times": {"this_property": ["Our DFT code, r²SCAN single point with density of states, 2 runs (16 atoms, 640-point k-mesh for the density of states, spin-polarised): 2.3 min (5×5×5 k-mesh) and 4.2 min (392 k-points) on 16 vCPUs (AMD EPYC)."]}}